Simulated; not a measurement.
{"title": "Cr dissolved in TiC", "series": ["Cr in conducting carbides, between the sites", "Cr in conducting carbides, on a metal's site", "Guests in TiC, between the sites", "Guests in TiC, on the Ti site"], "method": "Plane-wave PAW DFT in our DFT code, in a neutral periodic cell of the ideal crystal, of fixed size, at 0 K, with no zero-point energy or spin–orbit coupling. The learned potential PET-OMat-S 1.0 proposed starting structures, and gives none of the values. r²SCAN relaxed them with quicker settings: a 2×2×2 k-mesh, a smearing of 0.2 eV, coarser grids, larger cores for a host's late metals, and plane waves that fade out around 390 eV. r²SCAN's energies are single points at those structures, on a 6×6×6 mesh (interpolated from a coarser one) with that cutoff at 510 eV and a search for lower electronic and magnetic states, and are extrapolated from a smearing of 0.1 eV to none. PBEsol, RPBE and optB86b-vdW gave single points on the coarse mesh, with spin only where r²SCAN has moments and with those structures stretched to each one's own lattice, and take r²SCAN's correction for the mesh.", "definitions": "A solution energy is that of putting one guest atom in the crystal, and is positive where that costs energy. The guest comes from body-centred cubic Cr, begun antiferromagnetic, whose atoms' moments, in μB, are 2.5 in r²SCAN, 0.0 in PBEsol, 1.4 in RPBE and 0.8 in optB86b-vdW. A removed host atom goes to a reservoir at either of two limits. Each is where the host meets that pure element (hexagonal close-packed Ti; diamond) or, if that comes first, where the other element's vacancies cost nothing. Each method has its own limits, which are named as in r²SCAN. These are outer bounds, which ignore antisites, the host's other compounds and any that the guest would form. A relaxation volume is by how much the defect would swell a free crystal, from the cell's pressure. The strain energy is roughly what that swelling would take off the solution energy, and hasn't been taken off. A route's highest saddle includes the making of any vacancy, and so is its activation energy in equilibrium, along its easiest direction. Routes and sites that aren't listed aren't compared, and may be lower.", "known_errors": "These solution energies haven't been checked against measurements. Interstitials' barriers in compounds haven't been checked against measurements. In tests, a final mesh 1.6 times as dense moved 9 solution energies by 0.03 eV on average (0.9% of their size, and 0.06 eV at most). Cells of twice the size moved 15 solution energies by 0.05 eV on average (1.4% of their size, and 0.19 eV at most). VASP in our DFT code's place moved 9 solution energies by 0.01 eV on average (0.3% of their size, and 0.03 eV at most).", "host": {"name": "TiC", "structure": "rock salt", "space_group": "Fm-3m (225)", "r²SCAN lattice constants, Å": [4.328, 4.328, 4.328], "r²SCAN bulk modulus, GPa": 263, "supercell": "128 sites, at least 12.24 Å from their images", "formation energy, eV per atom": {"r²SCAN": -1.04, "PBEsol": -0.93, "RPBE": -0.88, "optB86b-vdW": -0.97}, "r²SCAN mean Bader charges, e": {"Ti": 1.79, "C": -1.79}, "r²SCAN chemical potentials, in eV from the pure elements'": {"Ti-rich (where C vacancies cost nothing)": {"Ti": -1.29, "C": -0.8}, "C-rich": {"Ti": -2.09, "C": 0.0}}}, "sites": {"on the Ti site": {"solution energy, eV": {"against pure Ti": {"r²SCAN": 2.46, "PBEsol": 2.08, "RPBE": 2.1, "optB86b-vdW": 2.15}, "Ti-rich (where C vacancies cost nothing)": {"r²SCAN": 1.17, "PBEsol": 0.89, "RPBE": 0.84, "optB86b-vdW": 1.07}, "C-rich": {"r²SCAN": 0.37, "PBEsol": 0.22, "RPBE": 0.34, "optB86b-vdW": 0.21}}, "agreement": "r²SCAN, PBEsol, RPBE and optB86b-vdW put its value against pure Ti from 2.08 to 2.46 eV, a spread of 15% of r²SCAN's value.", "in r²SCAN": {"guest's nearest atoms' distances, Å": {"C": [2.14, 2.14, 2.14, 2.14, 2.14, 2.14]}, "guest's Bader charge, e": 1.41, "guest's Bader volume, Å³": 8.3, "guest's moment, μB": 1.77, "relaxation volume, Å³": -2.8, "guest's moment in the other methods, μB": {"PBEsol": 0.0, "RPBE": 0.96, "optB86b-vdW": 0.0}, "those distances in the perfect crystal, Å": {"C": [2.16, 2.16, 2.16, 2.16, 2.16, 2.16]}, "guest's distance from the site, Å": 0.0, "largest move of a host atom, Å": 0.03, "strain energy of the fixed cell, eV": 0.0, "atoms around the guest (x y z from it, Å)": "C 0.00 0.00 2.14; C -2.14 0.00 0.00; C 0.00 -2.14 0.00; C 0.00 2.14 0.00; C 2.14 0.00 0.00; C 0.00 0.00 -2.14; Ti -2.16 -2.16 0.00; Ti 0.00 2.16 2.16; Ti 2.16 0.00 2.16; Ti -2.16 0.00 -2.16; Ti 0.00 -2.16 -2.16; Ti 2.16 2.16 0.00; Ti 0.00 -2.16 2.16; Ti 2.16 0.00 -2.16; Ti -2.16 0.00 2.16; Ti 2.16 -2.16 0.00; Ti 0.00 2.16 -2.16; Ti -2.16 2.16 0.00"}}, "added, as an interstitial": {"solution energy, eV": {"r²SCAN": 6.71, "PBEsol": 6.74, "RPBE": 6.29, "optB86b-vdW": 6.59}, "agreement": "r²SCAN, PBEsol, RPBE and optB86b-vdW put it from 6.29 to 6.74 eV, a spread of 7% of r²SCAN's value.", "in r²SCAN": {"form": "The guest lies off the sites, 1.86 Å from the nearest.", "guest's nearest atoms' distances, Å": {"C": [1.84, 1.84, 1.84, 1.85], "Ti": [2.25, 2.25, 2.25, 2.26]}, "guest's Bader charge, e": 0.9, "guest's Bader volume, Å³": 7.3, "guest's moment, μB": 0.0, "relaxation volume, Å³": 20.4, "atoms around the guest (x y z from it, Å)": "C 1.06 1.06 -1.07; C 1.06 -1.07 1.06; C -1.07 1.06 1.06; C -1.07 -1.07 -1.07; Ti -1.31 1.29 -1.31; Ti -1.31 -1.31 1.29; Ti 1.29 -1.31 -1.31; Ti 1.30 1.30 1.30", "strain energy of the fixed cell, eV": 0.26}}}, "compared": {"Ti-rich (where C vacancies cost nothing)": {"lowest of these sites": {"r²SCAN": "Ti site", "PBEsol": "Ti site", "RPBE": "Ti site", "optB86b-vdW": "Ti site"}, "each route's highest saddle over the guest on its lowest site, eV": {"as an interstitial": {"r²SCAN": 6.43, "PBEsol": 6.42, "RPBE": 6.18, "optB86b-vdW": 6.15}}}, "C-rich": {"lowest of these sites": {"r²SCAN": "Ti site", "PBEsol": "Ti site", "RPBE": "Ti site", "optB86b-vdW": "Ti site"}, "each route's highest saddle over the guest on its lowest site, eV": {"as an interstitial": {"r²SCAN": 7.23, "PBEsol": 7.09, "RPBE": 6.69, "optB86b-vdW": 7.01}}}}, "run_times": ["r²SCAN relaxation of the perfect supercell, in our DFT code (128 atoms): 61 s on 16 vCPUs (AMD EPYC).", "r²SCAN single points at the full cutoff, on the fine mesh with a search for lower electronic states, and on the coarse mesh, in our DFT code (128 atoms): 577 s on 32 vCPUs (AMD EPYC).", "single points in PBEsol, RPBE, optB86b-vdW, in our DFT code (128 atoms): 101 s on 8 vCPUs (AMD EPYC).", "relaxations of a reference crystal or molecule in each functional, in our DFT code, 8 runs (2 to 8 atoms): 5 to 24 s each on 8 vCPUs (AMD EPYC).", "a search for single sites' forms with the learned potential PET-OMat-S 1.0, which only proposes structures (128 atoms): 67 s on 4 vCPUs (AMD EPYC).", "r²SCAN relaxations of one site, in our DFT code (128 atoms): 365 s on 8 vCPUs (Intel Xeon 6975P-C).", "r²SCAN single points at the full cutoff, on the fine mesh with a search for lower electronic states, and on the coarse mesh, in our DFT code, 3 runs (128 to 129 atoms): 32 to 48 s each on one H100.", "single points in PBEsol, RPBE, optB86b-vdW, in our DFT code, 2 runs (128 to 129 atoms): 19 to 33 s each on one H100.", "a search for forms and paths with the learned potential PET-OMat-S 1.0, which only proposes structures (129 atoms): 1,264 s on 8 vCPUs (AMD EPYC).", "a stretch of the search for the lowest path, which is many r²SCAN relaxations and elastic bands, in our DFT code (129 atoms): 99 s on one H100."]}